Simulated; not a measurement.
{"reaction": "RuOF4 + Al(N(CH3)2)3 → RuO(N(CH3)2)F3 + Al(N(CH3)2)2F", "what": "Exchange of ligands in the gas: F on Ru changes places with N(CH3)2 on the Al of Al(N(CH3)2)3.", "about": "One reaction of two uncharged molecules in the gas. The first is a precursor for atomic layer or chemical vapour deposition, a fragment of one or the product of its earlier exchanges, and the other a co-reactant, etchant, by-product or radical that it may meet. Such reactions run where doses overlap, and are only analogues of those on a surface. The reaction was listed by rule, so the same pair may react faster in another way, and its molecules may never have been made. Each is taken as a monomer, though some, such as BH3 and many of Al's, dimerise. Formulas show which atoms are joined, and no multiple bonds.", "method": {"program": "PySCF 2.15.1, in Gaussian basis sets with density fitting. Elements beyond Kr have scalar-relativistic core potentials, and lighter ones no relativity.", "search": "The learned potential OrbMol-v2 searched each molecule's shapes, conformers and spins. It sought the path from random guesses with the bonds half made, and by drawing the free molecules together, and followed each saddle down on both sides. Isomers of one complex are taken to interconvert freely.", "structures": "The lowest few forms of each molecule and the lowest path's saddles were relaxed in ωB97X-D3(BJ), in def2-TZVP with def2-SVP on C and H. So were that path's intermediates, and the reactants' complex and the deepest one where the potential binds them by over 34 kJ/mol, in one whole spin. That functional also gave the harmonic vibrations (by finite differences), the dipoles, the Mayer bond orders and the Hirshfeld charges, whose free atoms are spherical, spin-restricted Hartree–Fock ones. A structure that is marked as repeated is ωB97X-V's instead, as are its vibrations.", "energies": "Single points on those structures in def2-TZVPD, with no counterpoise correction. ωB97M-V is the main method, and each molecule has the spin that is lowest in it. Open shells are unrestricted, and so is a singlet saddle, pair's complex or molecule with a partly filled d shell, where ωB97X-D3(BJ) finds that lower. Those states were tested for stability only in that functional, from which the others start. The d⁰ molecules of Cr, Ru and Os were tested too, unless a doubt says otherwise, but are taken as open shells only where all four functionals prefer that by 8 kJ/mol or more, since exact exchange favours it. Other singlet molecules are restricted and untested. r²SCAN has no exact exchange, and usually puts barriers too low. Spin–orbit coupling is left out, but for the levels of free O, OH and halogen atoms, which are from separate first-order PBE0 runs in our DFT code.", "thermal_terms": "Ideal gases at 1 bar, of rigid rotors with unscaled harmonic vibrations, each in one conformer. The entropy of modes under about 100 cm⁻¹ is damped by Grimme's formula. All the methods share these terms.", "rates": "Transition-state theory from the free reactants over each saddle, with Eckart's tunnelling. That is in series with their meeting, as hard spheres 5 Å across, and with the products' parting, by detailed balance with such a meeting (or for a single product, with its falling apart at kT/h). They're forward rates, in the limit of high pressure, with any complex in a steady state. An error of 10 kJ/mol changes one eightfold at 300 °C. The shared entropies' error can be tenfold too, and isn't in the spread."}, "known_errors": ["Against measurements on small molecules, ωB97M-V missed three of our five marks. Its reaction enthalpies are off by 7 kJ/mol on average (8%) in 27 cases with no transition metal, which passed, and by 20 (24%) in 14 with one, which missed. Its 16 rates of abstraction are off threefold on average, which passed. Its 12 other rates are off twentyfold, and their changes between like cases by 106%, which missed. The worst are its only two of transition metals: Ti(NMe2)4 with NH3 is ten million times too slow, for no known reason, and Fe(CO)4 with H2, which changes spin, 20,000 times too fast. Its 20 activation energies are off by 7 kJ/mol (42%), which missed. In that order CCSD(T), which lacks that Ti case, is off by 6%, 16%, elevenfold, eightfold and 21%. Four more cases have no calculated rate. Nearly all the rates are of silanes and germanes, and none is of Mo, W, Ru, Rh or Ir, nor of an exchange between centres, a silylation, an addition to an oxo or a transfer of O.", "In 47 random cases with a rate, most of them small, a separate search from other random starts gave one over ten times higher in 1 (2%), by 300,000 times, and over ten times lower in 2.", "DFT refines only the potential's lowest saddle for a stage, unless that fails. "], "molecules": {"RuOF4": {"spin": "singlet", "other_spins_over_it_kJ_mol": {"triplet": {"ωB97M-V": 39.7, "PW6B95-D3(BJ)": 29.9, "PBE0-D3(BJ)": 22.1, "r²SCAN-D4": 12.0}}, "reacting_bonds": ["Ru–F 1.83 Å, order 0.83"], "charges_e": ["Ru +1.00"], "dipole_D": 2.36, "symmetry_number": 4}, "Al(N(CH3)2)3": {"spin": "singlet", "reacting_bonds": ["Al–N 1.78 Å, order 1.11"], "charges_e": ["Al +0.58"], "dipole_D": 0.0, "symmetry_number": 6}, "RuO(N(CH3)2)F3": {"spin": "singlet", "other_spins_over_it_kJ_mol": {"triplet": {"ωB97M-V": 26.8, "PW6B95-D3(BJ)": 33.6, "PBE0-D3(BJ)": 32.0, "r²SCAN-D4": 44.9}}, "reacting_bonds": ["Ru–N 1.82 Å, order 1.20"], "charges_e": ["Ru +0.90"], "dipole_D": 5.26, "symmetry_number": 1}, "Al(N(CH3)2)2F": {"spin": "singlet", "reacting_bonds": ["Al–F 1.66 Å, order 1.05"], "charges_e": ["Al +0.64"], "dipole_D": 2.02, "symmetry_number": 2}}, "reaction_enthalpy_at_298_K_kJ_mol": {"ωB97M-V": -204.2, "PW6B95-D3(BJ)": -215.6, "PBE0-D3(BJ)": -211.7, "r²SCAN-D4": -210.6, "range": "11.4 kJ/mol, 5% of their mean size", "signs": "agree"}, "of_which_zero_point_kJ_mol": 1.5, "reaction_entropy_at_298_K_J_mol_K": 28.6, "ωB97M-V_reaction_free_energy_at_1_bar_kJ_mol": {"100 °C": -214.7, "200 °C": -217.2, "300 °C": -219.7, "400 °C": -222.2}, "paths": [{"whole_spin": "singlet", "tries": 240, "path": "The lowest found. A lower one may exist.", "stages": [{"repeated": "So it was repeated in ωB97X-V, which gave any structure and vibrations here.", "saddle_between": "the reactants' complex and an intermediate with both the old and the new bonds, by descents in DFT", "imaginary_mode_cm-1": "99i", "enthalpy_over_the_free_reactants_at_298_K_kJ_mol": {"ωB97M-V": -12.6, "PW6B95-D3(BJ)": -19.1, "PBE0-D3(BJ)": -15.7, "r²SCAN-D4": -30.6, "range": "18.0 kJ/mol, 92% of their mean size", "signs": "agree"}, "of_which_zero_point_kJ_mol": 2.0, "entropy_at_298_K_J_mol_K": -170.2, "charge_on_the_first_reactants_atoms_e": 0.0, "structure_Å": "Ru 0.00 0.00 0.00; F 0.02 -0.25 -1.83; F -0.84 1.55 -0.41; F -0.88 0.16 1.62; F -0.92 -1.57 -0.06; O 1.52 0.27 0.35; Al 2.87 -2.54 0.17; C 1.29 -3.39 -2.09; H 1.24 -2.83 -3.05; H 1.09 -4.46 -2.32; H 0.47 -3.02 -1.46; N 2.58 -3.22 -1.45; C 3.67 -3.68 -2.29; H 3.55 -4.75 -2.57; H 4.64 -3.59 -1.78; H 3.73 -3.11 -3.24; C 1.65 -1.76 2.64; H 2.02 -2.40 3.46; H 2.36 -0.92 2.54; H 0.68 -1.34 2.96; N 1.53 -2.49 1.38; C 0.57 -3.58 1.50; H 0.47 -4.12 0.55; H -0.43 -3.20 1.78; H 0.87 -4.31 2.28; C 5.27 -1.14 -0.43; H 6.25 -1.65 -0.55; H 4.77 -1.12 -1.41; H 5.48 -0.09 -0.15; N 4.43 -1.79 0.56; C 5.05 -1.79 1.88; H 6.04 -2.29 1.86; H 5.21 -0.76 2.26; H 4.42 -2.33 2.61"}, {"repeated": "So it was repeated in ωB97X-V, which gave any structure and vibrations here. ", "saddle_between": "an intermediate with both the old and the new bonds and the products' complex, by descents on the potential, whose saddle is like this one", "imaginary_mode_cm-1": "65i", "enthalpy_over_the_free_reactants_at_298_K_kJ_mol": {"ωB97M-V": -202.9, "PW6B95-D3(BJ)": -207.3, "PBE0-D3(BJ)": -194.5, "r²SCAN-D4": -219.6, "range": "25.1 kJ/mol, 12% of their mean size", "signs": "agree"}, "of_which_zero_point_kJ_mol": 5.8, "entropy_at_298_K_J_mol_K": -202.1, "other_bonds_between_the_two": ["O–N 3.41 Å, order 0.14"], "charge_on_the_first_reactants_atoms_e": -0.12, "structure_Å": "Ru 0.00 0.00 0.00; F 0.72 -0.33 -1.64; F -0.36 0.58 2.27; F -1.36 -1.07 -0.68; F 1.76 0.31 0.53; O -0.71 1.43 0.05; Al 0.57 -0.66 3.08; C 1.27 -2.48 0.69; H 1.45 -3.31 1.39; H 2.20 -1.93 0.54; H 0.91 -2.90 -0.27; N 0.23 -1.60 1.30; C -1.01 -2.40 1.49; H -1.28 -2.94 0.58; H -0.82 -3.10 2.32; H -1.83 -1.74 1.79; C 3.52 -0.53 2.85; H 4.22 -1.31 3.22; H 3.37 -0.70 1.78; H 4.05 0.44 2.95; N 2.28 -0.54 3.59; C 2.54 -0.31 5.01; H 3.06 0.66 5.16; H 1.60 -0.28 5.58; H 3.18 -1.10 5.44; C -1.90 -1.02 4.52; H -2.13 -0.73 5.56; H -2.19 -0.17 3.87; H -2.58 -1.87 4.27; N -0.51 -1.36 4.34; C -0.10 -2.45 5.19; H 0.96 -2.69 5.04; H -0.69 -3.38 5.00; H -0.24 -2.21 6.27"}], "lowest_complexes_found": [{"what": "the products' complex", "enthalpy_over_the_free_reactants_at_298_K_kJ_mol": {"ωB97M-V": -328.0, "PW6B95-D3(BJ)": -324.4, "PBE0-D3(BJ)": -313.8, "r²SCAN-D4": -320.8, "range": "14.2 kJ/mol, 4% of their mean size", "signs": "agree"}, "entropy_at_298_K_J_mol_K": -159.5, "other_bonds_between_the_two": ["F–Al 1.82 Å, order 0.59"], "charge_on_the_first_reactants_atoms_e": -0.36, "spin_on_them": -0.86}, {"what": "an intermediate with both the old and the new bonds", "enthalpy_over_the_free_reactants_at_298_K_kJ_mol": {"ωB97M-V": -254.6, "PW6B95-D3(BJ)": -253.8, "PBE0-D3(BJ)": -245.5, "r²SCAN-D4": -269.9, "range": "24.4 kJ/mol, 10% of their mean size", "signs": "agree"}, "entropy_at_298_K_J_mol_K": -188.8, "charge_on_the_first_reactants_atoms_e": -0.13}]}], "rates": {"°C": [100, 200, 300, 400], "log10_rate_constant_cm3_per_molecule_and_s": {"ωB97M-V": [-13.7, -13.9, -14.1, -14.2], "PW6B95-D3(BJ)": [-12.7, -13.2, -13.5, -13.7], "PBE0-D3(BJ)": [-13.2, -13.6, -13.8, -13.9], "r²SCAN-D4": [-11.2, -12.0, -12.5, -12.8], "range": [2.5, 1.9, 1.6, 1.4]}, "ωB97M-V_log10_chance_per_collision": [-4.0, -4.4, -4.6, -4.7], "ωB97M-V_limited_at_300_°C_by": "a saddle", "ωB97M-V_tunnelling_factor_at_the_highest_saddle": [1.0, 1.0, 1.0, 1.0]}, "doubts": ["Some of these results are doubtful; see the notes after them."], "notes_on_the_results": {"doubts": ["A complex mixes spins (⟨S²⟩ is 0.88 in ωB97M-V, for 0), so one determinant describes it poorly, and nothing was projected out.", "DFT didn't confirm the potential's lowest saddle for a stage of the singlet path, so the one given is from its next, which was up to 39 kJ/mol higher.", "Its highest saddle lies below the free reactants in electronic energy, where transition-state theory overstates the rate. No barrier was sought on the way into the complex before it."]}, "run_times": ["search over shapes, conformers and spins, with the learned potential OrbMol-v2, 3 runs (6 to 20 atoms): 29 to 111 s each on 4 vCPUs (AMD EPYC, Intel Xeon).", "ωB97X-D3(BJ) relaxations and vibrations, and single points in four functionals, in PySCF, 2 runs (6 to 28 atoms): 1,302 to 3,253 s each on 16 vCPUs (AMD EPYC).", "search over shapes, conformers and spins, with the learned potential OrbMol-v2 (28 atoms): 123 s on 16 vCPUs (AMD EPYC).", "ωB97X-D3(BJ) relaxations and vibrations, and single points in four functionals, in PySCF, 2 runs (14 to 20 atoms): 693 to 2,815 s each on 8 vCPUs (AMD EPYC).", "search for a reaction's path, with the learned potential OrbMol-v2, 2 runs (34 atoms): 2,113 to 2,862 s each on 16 vCPUs (AMD EPYC, Intel Xeon).", "ωB97X-D3(BJ) saddle search and vibrations, and single points in four functionals, in PySCF, 2 runs (34 atoms): 40,739 to 53,826 s each on 32 vCPUs (AMD EPYC).", "ωB97X-V saddle search and vibrations, and single points in four functionals, in PySCF, 2 runs (34 atoms): 44,030 to 52,592 s each on 32 vCPUs (AMD EPYC, Intel Xeon).", "ωB97X-D3(BJ) relaxation of a complex, its vibrations, and single points in four functionals, in PySCF, 2 runs (34 atoms): 7,126 to 14,031 s each on 32 vCPUs (AMD EPYC)."]}